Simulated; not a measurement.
{"reaction": "Sn(CH3)2F2 + HF → Sn(CH3)F3 + CH4", "what": "Protolysis in the gas: the F of HF takes the place of CH3 on Sn, and that leaves with its H.", "about": "One reaction of two uncharged molecules in the gas. The first is a precursor for atomic layer or chemical vapour deposition, a fragment of one or the product of its earlier exchanges, and the other a co-reactant, etchant, by-product or radical that it may meet. Such reactions run where doses overlap, and are only analogues of those on a surface. The reaction was listed by rule, so the same pair may react faster in another way, and its molecules may never have been made. Each is taken as a monomer, though some, such as BH3 and many of Al's, dimerise. Formulas show which atoms are joined, and no multiple bonds.", "method": {"program": "PySCF 2.15.1, in Gaussian basis sets with density fitting. Elements beyond Kr have scalar-relativistic core potentials, and lighter ones no relativity.", "search": "The learned potential OrbMol-v2 searched each molecule's shapes, conformers and spins. It sought the path from random guesses with the bonds half made, and by drawing the free molecules together, and followed each saddle down on both sides. Isomers of one complex are taken to interconvert freely.", "structures": "The lowest few forms of each molecule and the lowest path's saddles were relaxed in ωB97X-D3(BJ), in def2-TZVP with def2-SVP on C and H. So were that path's intermediates, and the reactants' complex and the deepest one where the potential binds them by over 34 kJ/mol, in one whole spin. That functional also gave the harmonic vibrations (by finite differences), the dipoles, the Mayer bond orders and the Hirshfeld charges, whose free atoms are spherical, spin-restricted Hartree–Fock ones.", "energies": "Single points on those structures in def2-TZVPD, with no counterpoise correction. ωB97M-V is the main method, and each molecule has the spin that is lowest in it. Open shells are unrestricted, and so is a singlet saddle, pair's complex or molecule with a partly filled d shell, where ωB97X-D3(BJ) finds that lower. Those states were tested for stability only in that functional, from which the others start. The d⁰ molecules of Cr, Ru and Os were tested too, unless a doubt says otherwise, but are taken as open shells only where all four functionals prefer that by 8 kJ/mol or more, since exact exchange favours it. Other singlet molecules are restricted and untested. r²SCAN has no exact exchange, and usually puts barriers too low. Spin–orbit coupling is left out, but for the levels of free O, OH and halogen atoms, which are from separate first-order PBE0 runs in our DFT code.", "CCSD(T)": "On restricted Hartree–Fock orbitals with a frozen core, in def2-TZVPP, plus MP2's change on going to def2-QZVPP. It isn't extrapolated to a complete basis. Transition metals' outer s and p shells, and the d shells of Ga to Br and In to I, are correlated in these valence bases with no counterpoise correction, which overbinds their saddles and complexes (by up to 26 kJ/mol, or 39%, in a few tests in MP2).", "thermal_terms": "Ideal gases at 1 bar, of rigid rotors with unscaled harmonic vibrations, each in one conformer. The entropy of modes under about 100 cm⁻¹ is damped by Grimme's formula. All the methods share these terms.", "rates": "Transition-state theory from the free reactants over each saddle, with Eckart's tunnelling. That is in series with their meeting, as hard spheres 5 Å across, and with the products' parting, by detailed balance with such a meeting (or for a single product, with its falling apart at kT/h). They're forward rates, in the limit of high pressure, with any complex in a steady state. An error of 10 kJ/mol changes one eightfold at 300 °C. The shared entropies' error can be tenfold too, and isn't in the spread."}, "known_errors": ["Against measurements on small molecules, ωB97M-V missed three of our five marks. Its reaction enthalpies are off by 7 kJ/mol on average (8%) in 27 cases with no transition metal, which passed, and by 20 (24%) in 14 with one, which missed. Its 16 rates of abstraction are off threefold on average, which passed. Its 12 other rates are off twentyfold, and their changes between like cases by 106%, which missed. The worst are its only two of transition metals: Ti(NMe2)4 with NH3 is ten million times too slow, for no known reason, and Fe(CO)4 with H2, which changes spin, 20,000 times too fast. Its 20 activation energies are off by 7 kJ/mol (42%), which missed. In that order CCSD(T), which lacks that Ti case, is off by 6%, 16%, elevenfold, eightfold and 21%. Four more cases have no calculated rate. Nearly all the rates are of silanes and germanes, and none is of Mo, W, Ru, Rh or Ir, nor of an exchange between centres, a silylation, an addition to an oxo or a transfer of O.", "In 47 random cases with a rate, most of them small, a separate search from other random starts gave one over ten times higher in 1 (2%), by 300,000 times, and over ten times lower in 2.", "DFT refines only the potential's lowest saddle for a stage, unless that fails. "], "molecules": {"Sn(CH3)2F2": {"spin": "singlet", "reacting_bonds": ["Sn–C 2.10 Å, order 1.07"], "charges_e": ["Sn +0.70"], "dipole_D": 4.37, "symmetry_number": 2}, "HF": {"spin": "singlet", "reacting_bonds": ["H–F 0.93 Å, order 0.97"], "dipole_D": 1.9, "symmetry_number": 1}, "Sn(CH3)F3": {"spin": "singlet", "reacting_bonds": ["Sn–F 1.90 Å, order 0.85"], "charges_e": ["Sn +0.82"], "dipole_D": 4.65, "symmetry_number": 3}, "CH4": {"spin": "singlet", "reacting_bonds": ["H–C 1.10 Å, order 1.00"], "dipole_D": 0.0, "symmetry_number": 12}}, "reaction_enthalpy_at_298_K_kJ_mol": {"ωB97M-V": -61.2, "PW6B95-D3(BJ)": -64.3, "PBE0-D3(BJ)": -56.5, "r²SCAN-D4": -70.3, "CCSD(T)": -57.1, "range": "13.8 kJ/mol, 22% of their mean size", "signs": "agree"}, "of_which_zero_point_kJ_mol": 3.7, "reaction_entropy_at_298_K_J_mol_K": -9.0, "ωB97M-V_reaction_free_energy_at_1_bar_kJ_mol": {"100 °C": -58.1, "200 °C": -57.3, "300 °C": -56.3, "400 °C": -55.2}, "paths": [{"whole_spin": "singlet", "tries": 192, "path": "The lowest found. A lower one may exist.", "stages": [{"saddle_between": "the reactants' complex and the products' complex, by descents in DFT", "imaginary_mode_cm-1": "1116i", "enthalpy_over_the_free_reactants_at_298_K_kJ_mol": {"ωB97M-V": 93.0, "PW6B95-D3(BJ)": 94.4, "PBE0-D3(BJ)": 88.0, "r²SCAN-D4": 69.9, "CCSD(T)": 102.3, "range": "32.4 kJ/mol, 36% of their mean size", "signs": "agree"}, "of_which_zero_point_kJ_mol": -1.5, "entropy_at_298_K_J_mol_K": -142.7, "parting": ["Sn–C 2.31 Å, order 0.66", "H–F 1.23 Å, order 0.37"], "forming": ["Sn–F 2.18 Å, order 0.40", "H–C 1.35 Å, order 0.48"], "charge_on_the_first_reactants_atoms_e": 0.14, "structure_Å": "Sn 0.00 0.00 0.00; C 0.79 -0.99 -1.94; H 1.12 -1.94 -1.49; H 1.63 -0.29 -2.03; H 0.45 -1.21 -2.96; C -1.26 -0.76 1.48; H -2.23 -0.24 1.41; H -1.42 -1.83 1.31; H -0.80 -0.61 2.46; F 1.77 -0.35 0.68; F 0.15 1.88 -0.24; F -1.56 -0.10 -1.52; H -0.49 -0.57 -1.89"}], "lowest_complexes_found": [{"what": "the reactants' complex", "enthalpy_over_the_free_reactants_at_298_K_kJ_mol": {"ωB97M-V": -38.8, "PW6B95-D3(BJ)": -37.0, "PBE0-D3(BJ)": -38.2, "r²SCAN-D4": -43.0, "range": "6.0 kJ/mol, 15% of their mean size", "signs": "agree"}, "entropy_at_298_K_J_mol_K": -124.1, "parting": ["Sn–C 2.10 Å, order 1.09", "H–F 0.95 Å, order 0.87"], "forming": ["Sn–F 3.00 Å, order 0.11", "H–C 3.40 Å, order 0.00"], "charge_on_the_first_reactants_atoms_e": 0.06}]}], "rates": {"°C": [100, 200, 300, 400], "log10_rate_constant_cm3_per_molecule_and_s": {"ωB97M-V": [-26.5, -23.7, -21.8, -20.5], "PW6B95-D3(BJ)": [-26.7, -23.8, -21.9, -20.6], "PBE0-D3(BJ)": [-25.8, -23.1, -21.4, -20.1], "r²SCAN-D4": [-23.3, -21.1, -19.7, -18.7], "CCSD(T)": [-27.8, -24.7, -22.7, -21.2], "range": [4.5, 3.6, 3.0, 2.5]}, "ωB97M-V_log10_chance_per_collision": [-17.2, -14.5, -12.6, -11.3], "ωB97M-V_limited_at_300_°C_by": "a saddle", "ωB97M-V_tunnelling_factor_at_the_highest_saddle": [2.5, 1.7, 1.4, 1.3]}, "run_times": ["search over shapes, conformers and spins, with the learned potential OrbMol-v2, 4 runs (2 to 11 atoms): 9 to 33 s each on 4 vCPUs (AMD EPYC, Intel Xeon).", "ωB97X-D3(BJ) relaxations and vibrations, and single points in four functionals, in PySCF, 2 runs (8 to 11 atoms): 185 to 282 s each on 8 vCPUs (AMD EPYC).", "ωB97X-D3(BJ) relaxations and vibrations, and single points in four functionals, in PySCF, 2 runs (2 to 5 atoms): 10 to 15 s each on 4 vCPUs (AMD EPYC).", "search for a reaction's path, with the learned potential OrbMol-v2, 2 runs (13 atoms): 290 to 493 s each on 16 vCPUs (AMD EPYC).", "ωB97X-D3(BJ) saddle search and vibrations, and single points in four functionals, in PySCF (13 atoms): 1,176 s on 8 vCPUs (AMD EPYC).", "ωB97X-D3(BJ) relaxation of a complex, its vibrations, and single points in four functionals, in PySCF (13 atoms): 680 s on 8 vCPUs (AMD EPYC).", "CCSD(T) in a triple-zeta basis, and MP2 in that and a quadruple-zeta one, in PySCF, 2 runs (11 to 13 atoms): 554 to 1,623 s each on 16 vCPUs (AMD EPYC).", "CCSD(T) in a triple-zeta basis, and MP2 in that and a quadruple-zeta one, in PySCF, 2 runs (2 to 5 atoms): 4 to 7 s each on 4 vCPUs (AMD EPYC).", "CCSD(T) in a triple-zeta basis, and MP2 in that and a quadruple-zeta one, in PySCF (8 atoms): 265 s on 8 vCPUs (AMD EPYC)."]}